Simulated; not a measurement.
{"series": "Wet etching by ClO⁻, as an oxidant, with 3 further water molecules: Si–H, with F or GeH₃ on the centre", "what_changes": "the number of GeH₃ groups on the centre", "about": "These values are gathered from the members' own records, and the series may have further members that aren't given here. A pair of members is compared in the methods that have both. The methods disagree on it if two put it in opposite orders, each by more than any stated margin, and it's otherwise too close to tell if one is within that margin. Signs are counted likewise. A percentage is null where the mean size is within the margin. Agreement between methods doesn't show that they're right.", "quantities": [{"quantity": "the free-energy barrier at 25 °C, in kJ/mol, as the largest rise from the separate reactants, their complex or an intermediate", "methods_and_checks": ["Each cluster is a free molecule, whose name gives the bond that breaks after a dash, or as atoms 1 and 2 of its SMILES, and one step's rate isn't a film's etch rate. The functionals' values are def2-TZVPD single points by PySCF 2.15.1, in SMD water unless another continuum is named, on B3LYP-D4's structures, which a learned potential proposed, and with B3LYP-D4's vibrations. Any CCSD(T) is Psi4 1.11's DLPNO, with MP2's correction to the basis limit and ωB97M-V's solvation. The separate reactants are the cluster alone, and the etchant with its waters, each at 1 mol/L but for water, which is pure. Every method's barrier is along the path whose top is the lowest found by ωB97M-V, though it may start from a minimum beside that path, and every method's highest free energy is on that same path, which needn't be the lowest by the other methods. These calculations missed their check against measurements. ωB97M-V's barriers are 13 kJ/mol (17%) off on average for molecules in water, and order 49 of 53 clearly different pairs rightly, but its differences are about as far off as the measured ones are large. Against films' etch rates it's 27 kJ/mol (30%) off for Si, Ge and their compounds, and 44 (54%) too low for metals' oxides. It orders only 24 of 35 clear pairs of films rightly, and wrongly makes nitride faster than silica in dilute HF, and Ge slower than Si in H₂O₂.", "The products' complex is the lowest oxidised form that was found, which may lie further steps beyond the last saddle.", "The search sought only the transfer of the oxidant's O, and not of its Cl, which may be much faster."], "members": [{"member": "SiF₃–H", "note": "Oxidation in several steps.", "ωB97M-V": 67.5, "r²SCAN-D4": 28.3, "LC-ωPBE-D3(BJ)": 90.9, "ωB97M-V in C-PCM": 67.4}, {"member": "Si(GeH₃)₃–H", "note": "Oxidation in several steps.", "ωB97M-V": 100.2, "PBE0-D3(BJ)": 79.1, "r²SCAN-D4": 50.8, "LC-ωPBE-D3(BJ)": 128.1, "ωB97M-V in C-PCM": 92.3}]}, {"quantity": "the path's highest free energy above the separate reactants at 25 °C, in kJ/mol", "methods_and_checks": ["Each cluster is a free molecule, whose name gives the bond that breaks after a dash, or as atoms 1 and 2 of its SMILES, and one step's rate isn't a film's etch rate. The functionals' values are def2-TZVPD single points by PySCF 2.15.1, in SMD water unless another continuum is named, on B3LYP-D4's structures, which a learned potential proposed, and with B3LYP-D4's vibrations. Any CCSD(T) is Psi4 1.11's DLPNO, with MP2's correction to the basis limit and ωB97M-V's solvation. The separate reactants are the cluster alone, and the etchant with its waters, each at 1 mol/L but for water, which is pure. Every method's barrier is along the path whose top is the lowest found by ωB97M-V, though it may start from a minimum beside that path, and every method's highest free energy is on that same path, which needn't be the lowest by the other methods. These calculations missed their check against measurements. ωB97M-V's barriers are 13 kJ/mol (17%) off on average for molecules in water, and order 49 of 53 clearly different pairs rightly, but its differences are about as far off as the measured ones are large. Against films' etch rates it's 27 kJ/mol (30%) off for Si, Ge and their compounds, and 44 (54%) too low for metals' oxides. It orders only 24 of 35 clear pairs of films rightly, and wrongly makes nitride faster than silica in dilute HF, and Ge slower than Si in H₂O₂.", "The products' complex is the lowest oxidised form that was found, which may lie further steps beyond the last saddle.", "The search sought only the transfer of the oxidant's O, and not of its Cl, which may be much faster."], "members": [{"member": "SiF₃–H", "ωB97M-V": 38.0, "PBE0-D3(BJ)": 31.9, "r²SCAN-D4": 28.3, "LC-ωPBE-D3(BJ)": 62.0, "ωB97M-V in C-PCM": 32.3}, {"member": "Si(GeH₃)₃–H", "ωB97M-V": 100.2, "PBE0-D3(BJ)": 79.1, "r²SCAN-D4": 50.8, "LC-ωPBE-D3(BJ)": 128.1, "ωB97M-V in C-PCM": 92.3}]}]}